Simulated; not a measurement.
{"formula": "ZnAl2B28", "space_group": "P1", "property": "relaxed structure and formation energy", "method": {"name": "r²SCAN", "program": "dft", "known_error": "On alloys and other crystals with few anions or none in our tests, it missed measured formation enthalpies by 0.05 eV per atom and volumes by 1.5% on average. Its competing phases and elements may have used one too. Put on one zero, their energies agreed within 0.13 meV per atom in nine of ten, but about one magnetic run in fifty ended in another state."}, "notes": ["A learned potential took the relaxation's first steps, and DFT finished it. No distortion of lower symmetry was looked for, except any that an order of spins or orbitals brings, so the crystal may be unstable against one.", "The hull is built from a list of measured and predicted phases of these elements, in the same method. Most of those were relaxed by a learned potential and then loosely by DFT, which in a few left the potential's cell as it was.", "A label such as Zn1 counts that element's sites, in the structure's order.", "The formation energy is relative to hcp Zn, fcc Al and α-rhombohedral B.", "Our list of phases has no other structure of this formula, so none was compared."], "caution": "Some of these results are doubtful; see the notes after them.", "values": {"formation_energy_eV_per_atom": -0.041, "energy_above_hull_meV_per_atom": 0, "cohesive_energy_eV_per_atom": 5.91, "band_gap_eV": 0.83, "density_g_per_cm3": 2.89, "volume_Å3_per_atom": 7.82, "magnetic_order": "none", "dimensions_of_bonding": 3, "is_polar": true, "nearest_neighbours_Å": {"B–B": 1.72, "Al–B": 2.05, "Zn–B": 2.17}, "neighbours": {"Zn1": "16 B at 2.36 to 2.97 Å [2 more B at 3.07 to 3.11 Å]", "Zn2": "10 B at 2.17 to 2.70 Å [3 more B at 2.90 to 2.98 Å]", "Al1 and Al3": "14 B at 2.05 to 2.61 Å [2 more B at 3.04 to 3.11 Å]", "Al2": "12 B at 2.05 to 2.49 Å [2 more B at 2.67 to 2.69 Å]", "Al4": "10 B at 2.16 to 2.69 Å [2 more B at 3.09 to 3.11 Å]", "B1, B3, B8, B14, B18, B28, B41, B42, B54 and B55": "6 B at 1.73 to 1.85 Å and 1 Zn at 2.38 to 2.66 Å", "B2, B32, B40 and B49": "6 B at 1.72 to 1.88 Å", "B4, B5, B6, B11, B21, B23, B26, B30, B36, B38, B43, B46 and B48": "6 B at 1.74 to 1.85 Å and 1 Al at 2.18 to 2.37 Å", "B7, B15, B25, B37, B47 and B56": "6 B at 1.72 to 1.88 Å and 1 Al at 2.53 to 2.69 Å", "B9, B17, B19 and B53": "6 B at 1.72 to 1.85 Å and 1 Zn at 2.67 to 2.81 Å", "B10, B20, B31 and B50": "6 B at 1.72 to 1.86 Å, 1 Al at 2.48 to 2.50 Å and 1 Zn at 2.55 to 2.70 Å", "B12, B22, B35 and B45": "6 B at 1.77 to 1.84 Å and 2 Al at 2.27 to 2.51 Å", "B13 and B27": "4 B (3 at 1.74 to 1.80 and 1 at 2.05 Å) and 2 Al at 2.05 to 2.08 Å", "B16 and B24": "4 B (3 at 1.73 to 1.78 and 1 at 2.06 Å), 1 Al at 2.05 to 2.06 Å and 1 Zn at 2.17 to 2.20 Å", "B29 and B51": "6 B at 1.77 to 1.83 Å and 2 Al (1 at 2.23 to 2.25 and 1 at 2.59 to 2.61 Å)", "B33 and B39": "4 B at 1.72 to 1.99 Å and 2 Al at 2.11 to 2.18 Å", "B34 and B44": "4 B at 1.74 to 2.03 Å, 2 Al at 2.12 to 2.13 Å and 1 Zn at 2.36 to 2.47 Å", "B52": "6 B at 1.77 to 1.83 Å, 1 Al at 2.31 Å and 1 Zn at 2.94 Å"}, "shortest_distances_of_other_pairs_Å": {"Al–Al": 3.09, "Zn–Al": 3.52}, "lowest_mixture_of_other_formulas": [{"formula": "Al3B28", "space_group": "P1", "share_of_atoms": 0.667, "formation_energy_eV_per_atom": -0.039, "structure_is_by_analogy": true}, {"formula": "B", "share_of_atoms": 0.301}, {"formula": "Zn", "share_of_atoms": 0.032}], "energy_above_that_mixture_meV_per_atom": -15}, "structure": {"cell": {"a": 7.149, "b": 7.157, "c": 10.94, "alpha": 102.21, "beta": 101.45, "gamma": 111.52}, "sites": [["Zn", "1a", -0.0017, -0.0049, -0.0004], ["Zn", "1a", 0.221, 0.5614, 0.3164], ["Al", "1a", 0.5534, 0.2108, 0.6353], ["Al", "1a", 0.5727, 0.4926, 0.9044], ["Al", "1a", 0.6101, 0.792, 0.1664], ["Al", "1a", 0.9356, 0.5506, 0.5933], ["B", "1a", 0.1855, 0.2798, 0.4456], ["B", "1a", 0.1862, 0.1252, 0.289], ["B", "1a", 0.1877, 0.7792, 0.9471], ["B", "1a", 0.1876, 0.6219, 0.7904], ["B", "1a", 0.2078, 0.1363, 0.5639], ["B", "1a", 0.2097, 0.383, 0.8153], ["B", "1a", 0.2108, 0.6326, 0.0647], ["B", "1a", 0.2161, 0.8916, 0.3153], ["B", "1a", 0.2249, 0.394, 0.9831], ["B", "1a", 0.2311, 0.9004, 0.4836], ["B", "1a", 0.3475, 0.14, 0.4394], ["B", "1a", 0.3441, 0.6355, 0.9437], ["B", "1a", 0.3553, 0.2991, 0.7248], ["B", "1a", 0.3578, 0.0451, 0.0406], ["B", "1a", 0.356, 0.6994, 0.6933], ["B", "1a", 0.3554, 0.7989, 0.2247], ["B", "1a", 0.3586, 0.2029, 0.1978], ["B", "1a", 0.3588, 0.5456, 0.5398], ["B", "1a", 0.393, 0.3113, 0.0667], ["B", "1a", 0.3991, 0.8162, 0.5673], ["B", "1a", 0.495, 0.0405, 0.1959], ["B", "1a", 0.499, 0.5384, 0.6934], ["B", "1a", 0.549, 0.2133, 0.9846], ["B", "1a", 0.5559, 0.6982, 0.3258], ["B", "1a", 0.552, 0.4642, 0.2344], ["B", "1a", 0.5529, 0.9631, 0.7365], ["B", "1a", 0.5551, 0.1981, 0.8238], ["B", "1a", 0.5577, 0.7201, 0.4864], ["B", "1a", 0.6171, 0.5483, 0.5658], ["B", "1a", 0.6192, 0.0471, 0.0656], ["B", "1a", 0.6185, 0.7934, 0.8147], ["B", "1a", 0.6225, 0.2942, 0.3152], ["B", "1a", 0.6236, 0.3122, 0.4754], ["B", "1a", 0.6195, 0.8115, 0.9761], ["B", "1a", 0.6756, 0.4692, 0.1083], ["B", "1a", 0.6812, 0.9744, 0.6068], ["B", "1a", 0.7767, 0.1959, 0.2339], ["B", "1a", 0.7803, 0.7021, 0.7341], ["B", "1a", 0.8166, 0.2142, 0.5729], ["B", "1a", 0.8137, 0.3061, 0.1024], ["B", "1a", 0.8159, 0.4635, 0.2597], ["B", "1a", 0.8145, 0.967, 0.7623], ["B", "1a", 0.8162, 0.8123, 0.6056], ["B", "1a", 0.82, 0.715, 0.0749], ["B", "1a", 0.8269, 0.3747, 0.8569], ["B", "1a", 0.8264, 0.874, 0.362], ["B", "1a", 0.9442, 0.1133, 0.3181], ["B", "1a", 0.9497, 0.6162, 0.8177], ["B", "1a", 0.9583, 0.1241, 0.4848], ["B", "1a", 0.9628, 0.6223, 0.9848], ["B", "1a", 0.962, 0.3723, 0.7379], ["B", "1a", 0.9657, 0.8775, 0.239], ["B", "1a", 0.9837, 0.3853, 0.0102], ["B", "1a", 0.9854, 0.2295, 0.8558], ["B", "1a", 0.9883, 0.7316, 0.3535], ["B", "1a", 0.9905, 0.8848, 0.5109]], "relaxed_in": "r²SCAN", "before_relaxation": {"source": "a guess, made by putting other elements into another crystal's structure, and relaxing or resizing it with learned potentials", "space_group": "P1", "cell": {"a": 7.148, "b": 7.164, "c": 10.942, "alpha": 102.17, "beta": 101.46, "gamma": 111.4}, "sites": [["Zn", "1a", 0, 0, 0], ["Zn", "1a", 0.2266, 0.5743, 0.3267], ["Al", "1a", 0.5432, 0.1944, 0.6305], ["Al", "1a", 0.5718, 0.4911, 0.9052], ["Al", "1a", 0.6132, 0.7981, 0.1681], ["Al", "1a", 0.9306, 0.5435, 0.5952], ["B", "1a", 0.1842, 0.2793, 0.4445], ["B", "1a", 0.1862, 0.1252, 0.288], ["B", "1a", 0.1866, 0.7795, 0.9464], ["B", "1a", 0.1885, 0.6223, 0.7902], ["B", "1a", 0.2079, 0.1368, 0.5626], ["B", "1a", 0.2119, 0.3844, 0.8163], ["B", "1a", 0.2117, 0.6331, 0.0644], ["B", "1a", 0.2164, 0.8932, 0.3146], ["B", "1a", 0.2258, 0.3954, 0.9839], ["B", "1a", 0.2297, 0.8997, 0.483], ["B", "1a", 0.3439, 0.1387, 0.4386], ["B", "1a", 0.3439, 0.6353, 0.9433], ["B", "1a", 0.3564, 0.2993, 0.7239], ["B", "1a", 0.3567, 0.0457, 0.0393], ["B", "1a", 0.3567, 0.7009, 0.6936], ["B", "1a", 0.3569, 0.7967, 0.2267], ["B", "1a", 0.3581, 0.203, 0.1975], ["B", "1a", 0.3594, 0.5456, 0.5388], ["B", "1a", 0.3933, 0.3122, 0.0671], ["B", "1a", 0.3987, 0.8154, 0.5673], ["B", "1a", 0.4939, 0.0419, 0.1951], ["B", "1a", 0.4975, 0.5389, 0.6935], ["B", "1a", 0.5502, 0.2143, 0.9853], ["B", "1a", 0.5523, 0.699, 0.3246], ["B", "1a", 0.5529, 0.4643, 0.2346], ["B", "1a", 0.5554, 0.9624, 0.736], ["B", "1a", 0.5579, 0.1976, 0.8239], ["B", "1a", 0.5606, 0.7217, 0.4864], ["B", "1a", 0.6167, 0.5487, 0.5655], ["B", "1a", 0.6195, 0.048, 0.0661], ["B", "1a", 0.6199, 0.7929, 0.8141], ["B", "1a", 0.6213, 0.2932, 0.3156], ["B", "1a", 0.6216, 0.3086, 0.476], ["B", "1a", 0.6218, 0.8119, 0.9769], ["B", "1a", 0.6751, 0.4679, 0.1085], ["B", "1a", 0.681, 0.9712, 0.6075], ["B", "1a", 0.7766, 0.1968, 0.2341], ["B", "1a", 0.7799, 0.6993, 0.7325], ["B", "1a", 0.8129, 0.2114, 0.5724], ["B", "1a", 0.8151, 0.3061, 0.1028], ["B", "1a", 0.8157, 0.4626, 0.2594], ["B", "1a", 0.8171, 0.966, 0.7627], ["B", "1a", 0.8181, 0.8122, 0.6047], ["B", "1a", 0.8192, 0.7156, 0.075], ["B", "1a", 0.8291, 0.3745, 0.8586], ["B", "1a", 0.8287, 0.8747, 0.3626], ["B", "1a", 0.9442, 0.114, 0.3182], ["B", "1a", 0.9485, 0.6136, 0.8167], ["B", "1a", 0.9581, 0.1236, 0.485], ["B", "1a", 0.9627, 0.6213, 0.9846], ["B", "1a", 0.9636, 0.3722, 0.7392], ["B", "1a", 0.9661, 0.8783, 0.2392], ["B", "1a", 0.9863, 0.3857, 0.0117], ["B", "1a", 0.9875, 0.229, 0.8555], ["B", "1a", 0.9887, 0.731, 0.3531], ["B", "1a", 0.9902, 0.8857, 0.5109]]}}, "notes_on_the_results": {"notes": ["The relaxed crystal is itself among the listed phases, one built by analogy with a form of MgAl₂B₂₈.", "No moments survive from a start with parallel spins.", "Whether the band gap is direct is left open, since the calculated cell is nearly 2 copies of a smaller one, whose bands it folds together.", "At its size, the gap in r²SCAN is typically 20 to 40% too narrow, by our tests, and can be under half the real one."]}, "run_times": {"relaxation_and_ground_state": ["The learned potential PET-MAD, first guess at the structure, which DFT may not use (62 atoms): 12 s on 4 vCPUs (AMD EPYC).", "r²SCAN single point, 3 runs (62 atoms): from 24 s (24 k-points, spin-polarised) to 56 s (100 k-points) on 16 vCPUs (AMD EPYC), summing to 2.2 min.", "r²SCAN relaxation (62 atoms, 48 k-points, 6 steps): 41 s on 16 vCPUs (AMD EPYC).", "r²SCAN single point with band energies, 3 runs (62 atoms, 60 k-points): from 37 s (bands at 15 k-points) to 1.7 min (bands at 191 k-points) on 16 vCPUs (AMD EPYC), summing to 3.2 min.", "Together these used 98 vCPU-minutes."]}}